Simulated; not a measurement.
{"formula": "La4In3Ga", "space_group": "Pmm2", "property": "plasma frequency and Fermi velocity", "method": {"name": "r²SCAN", "program": "The DFT code and BoltzTraP2 26.3.1", "known_error": "In our tests on 28 metals, its plasma frequencies missed the measured ones by 13% in the median and were mostly too high, most of all in the magnets Fe and FeSn, at 1.7 and 2.6 times the measured."}, "notes": ["BoltzTraP2 interpolated the bands from 946 irreducible k-points. The sums over the Fermi surface are at 300 K, without spin–orbit coupling. The plasma frequency is Drude's, unscreened. All electrons are taken to have one mean free path λ, which isn't calculated. Correlations that make electrons heavier are left out.", "These are the figures of the magnetic order that is given, and can change much with that order."], "caution": "The crystal's structure or ground state is in some doubt; see the notes after the results.", "structure": {"cell": {"a": 4.513, "b": 4.795, "c": 11.837}, "sites": [["La", "1a", 0, 0, 0], ["La", "1b", 0, 0.5, 0.4981], ["La", "1c", 0.5, 0, 0.2632], ["La", "1d", 0.5, 0.5, 0.7836], ["In", "1a", 0, 0, 0.7136], ["In", "1b", 0, 0.5, 0.205], ["In", "1c", 0.5, 0, 0.5561], ["Ga", "1d", 0.5, 0.5, 0.0613]], "relaxed_in": "r²SCAN", "starting_structure": "a guess, made by putting other elements into another crystal's structure, and relaxing or resizing it with learned potentials"}, "values": {"plasma_frequency_eV": 1.92, "rms_fermi_velocity_1e5_m_per_s": 2.97, "resistivity_times_mean_free_path_1e-16_ohm_m2": 44.1, "lowest_plasma_frequency_eV": 1.65, "highest_plasma_frequency_eV": 2.19, "resistivity_times_mean_free_path_along_best_axis_1e-16_ohm_m2": 35.4, "resistivity_times_mean_free_path_along_worst_axis_1e-16_ohm_m2": 58.8, "spin_polarisation_of_current_percent": 1}, "ground_state": {"method": "r²SCAN", "program": "dft", "energy_above_hull_meV_per_atom": 30, "magnetic_order": "ferromagnetic", "kind_of_order_is_decided_in_this_method": false}, "notes_on_the_results": {"notes": ["The plasma frequency is 2.19 eV along a, 1.90 along b and 1.65 along c, with a root mean square of 1.92.", "The resistivity times λ is 35.4 × 10⁻¹⁶ Ω m² along a, 44.1 along b and 58.8 along c, with a harmonic mean of 44.1.", "The mean plasma frequency is 1.37 eV for the majority spin and 1.36 eV for the minority spin, which add in squares. In these sums the two spins have 0.33 and 0.19 states per eV and atom, with root-mean-square velocities of 2.65 and 3.46 × 10⁵ m/s. With one relaxation time, the current's spin polarisation is 1%, in favour of the majority spin.", "The remaining notes are on the crystal's structure and ground state.", "Learned potentials relaxed some other structures of this formula and put them higher, and DFT didn't calculate them, so one may still be lower.", "The magnetic order is undecided, since a rougher run with opposed spins, which are slight within the atomic spheres, ended near or below parallel spins and wasn't followed up. DFT often gives a metal weak moments that the real one lacks, so this one's may not be real."]}, "run_times": {"this_property": ["r²SCAN single point with band energies, 7 runs (8 atoms, 336 k-points, spin-polarised): from 24 s (bands at 150 k-points) to 94 s (bands at 320 k-points) on 16 vCPUs, summing to 6.2 min.", "BoltzTraP2, band interpolation and Boltzmann transport, 4 runs (8 atoms): from 3 s (17 bands, 64 irreducible k-points) to 9 s (19 bands, 946 irreducible k-points) on 4 vCPUs (AMD EPYC), summing to 20 s.", "Together these used 1.7 vCPU-hours."]}}